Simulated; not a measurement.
{"series": "Pairs of Cl on a site of C with a defect on a site of C in 4H-SiC, at the charge 0", "what_changes": "the partner", "about": "These values are gathered from the members' own records, and the series may have further members that aren't given here. A pair of members is compared in the methods that have both. The methods disagree on it if two put it in opposite orders, each by more than any stated margin, and it's otherwise too close to tell if one is within that margin. Signs are counted likewise. A percentage is null where the mean size is within the margin. Agreement between methods doesn't show that they're right.", "quantities": [{"quantity": "the relaxation volume, in Å³", "methods_and_checks": ["Plane-wave PAW DFT, from supercells' stresses, with each method on its own lattice. Against measurements, and as a share of their mean size, HSE06 missed the volumes of 12 dopants in Si, Ge, GaAs and diamond by 20% on average, the pressure shifts of 16 levels in Si, Ge, GaAs and InP by 19%, and the traceless dipoles of 6 defects in Si and diamond by 26%, with every clear sign right. Most of those levels' shifts are largely the band's own. No other host was checked, and so no oxide or nitride."], "members": [{"member": "B on a site of C", "HSE06": 16.5, "DD-r²SCAN": 16.6, "r²SCAN": 16.8}, {"member": "N on a site of C", "HSE06": 13.3, "DD-r²SCAN": 13.4, "r²SCAN": 13.6}, {"member": "P on a site of C", "HSE06": 25.8, "DD-r²SCAN": 26.0, "r²SCAN": 26.3}], "agreement": {"margin": 0.7, "all methods": {"on_each_member's_sign": {"agree": 3, "disagree": 0}, "on_each_pair's_order": {"agree": 3, "disagree": 0}}, "DD-r²SCAN against HSE06": {"on_each_member's_sign": {"agree": 3, "disagree": 0}, "on_each_pair's_order": {"agree": 3, "disagree": 0}, "mean_difference": 0.133, "mean_absolute_difference_as_percent_of_the_mean_size": 0.7, "mean_absolute_difference_in_changes_between_members_as_percent_of_their_mean_size": 0.8}, "r²SCAN against HSE06": {"on_each_member's_sign": {"agree": 3, "disagree": 0}, "on_each_pair's_order": {"agree": 3, "disagree": 0}, "mean_difference": 0.367, "mean_absolute_difference_as_percent_of_the_mean_size": 2.0, "mean_absolute_difference_in_changes_between_members_as_percent_of_their_mean_size": 1.6}}}]}